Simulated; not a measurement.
{"title": "A radical breaks one of a surface atom's bonds (the etchant: Br; the surface: Ge(111), with one Cl on each top Ge atom; the site: 1; the bond: to *Ge (a back bond); the atom's end groups: Cl₂; the atom's bonds to the solid: 2; the atom that the radical attacks: the reacting one; the earlier steps: 1 × Cl₂)", "sort": "a radical breaks one of a surface atom's bonds", "series": [{"series": "A radical breaks one of a surface atom's bonds (the surface: Ge(111), with one Cl on each top Ge atom; the site: 1; the bond: to *Ge (a back bond); the atom's end groups: Cl₂; the atom's bonds to the solid: 2; the atom that the radical attacks: the reacting one; the earlier steps: 1 × Cl₂)", "what_changes": "the etchant", "here": "Br"}, {"series": "A radical breaks one of a surface atom's bonds (the etchant: Br; the atom's end groups: Cl₂; the atom's bonds to the solid: 2; the atom that the radical attacks: the reacting one; the earlier steps: 1 × Cl₂; the kind of bond: one to the solid)", "what_changes": "the surface and its site", "here": "Ge(111), with one Cl on each top Ge atom; site 1; (*Ge)₂GeCl₂; bond to *Ge (a back bond)"}, {"series": "A radical breaks one of a surface atom's bonds (the etchant: Br; the surface: Ge(111), with one Cl on each top Ge atom; the site: 1; the atom's end groups at first: Cl; the atom that the radical attacks: the reacting one; the kind of bond: one to the solid; the earlier steps' gas: Cl₂)", "what_changes": "the number of earlier steps on that atom", "here": "1, (*Ge)₂GeCl₂, bond to *Ge (a back bond)"}], "method": "The structures were to be converged with r²SCAN+rVV10 on a slab, in VASP 6.6.1, after any search for them with a learned potential.", "no_result": "The step wasn't searched, since the product of the earlier step (*Ge)₃GeCl + Cl₂(g) → (*Ge)₂GeCl₂ + *GeCl rearranged as it relaxed. ", "run_times": ["search for the lowest product with the learned potential PET-MAD and D3(BJ), 2 runs (74 atoms): 146 to 194 s each on 16 vCPUs (Intel Xeon).", "r²SCAN+rVV10 relaxation in VASP, with the learned potential PET-MAD choosing the steps, 3 runs (72 to 74 atoms): 608 to 1,222 s each on 16 vCPUs (AMD EPYC, Intel Xeon).", "r²SCAN+rVV10 single point in VASP, after a rough start in RPBE, 3 runs (72 to 74 atoms): 305 to 633 s each on 32 vCPUs (AMD EPYC).", "r²SCAN+rVV10 relaxation of a molecule in VASP, with the learned potential PET-MAD choosing the steps (2 atoms): 92 s on 8 vCPUs (AMD EPYC).", "r²SCAN+rVV10 single point of a molecule in VASP, after a rough start in RPBE (2 atoms): 130 s on 8 vCPUs (AMD EPYC)."]}